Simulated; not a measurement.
{"material": "P6₃/mmc SrCuAs(0001) on R-3m Sb₂Te₂Se(0001)", "family": "junctions of semiconductors and insulators", "design": {"substrate": "Sb2Te2Se", "film": "SrCuAs", "fit": 1}, "method": "One abrupt interface between two stoichiometric slabs in vacuum, at 0 K, with the film strained to the substrate. Indices are on the axes of each space group's standard setting. Each crystal was relaxed beforehand in r²SCAN+rVV10 in VASP. The learned potential PET-MAD ranked its faces and endings, and with D3 chose the arrangement, and but for magnetic metals and some other magnets set the film's thinning and inner displacements and each slab's far face, which DFT holds as they are. r²SCAN+rVV10 in our DFT code (PAW, 480 eV, dipole correction) relaxed up to 6 Å on each side of the interface, and the same atoms of each slab alone, for up to three pairs of endings. The values are those of the pair with the highest work of separation less the cost of its two cuts, which is the potential's less what the bare slabs gain in DFT. Band edges are those of the unstrained bulk crystals in HSE06, plus any spin–orbit shift, lined up by the atoms' potentials in each slab's middle, and followed to the interface along any field there. The spin–orbit shifts of Sb₂Te₂Se and SrCuAs are HSE06's own, on that build. They're how far the whole zone's edges move, against the mean potential, when the coupling is turned on.", "check_against_measurements": {"summary": "The valence offsets were compared with published measurements on 103 pairs, whatever face was measured, and the conduction offsets on 40, many of them derived from measured gaps. They were 0.91 and 0.93 eV off (root mean square). Half of the valence offsets were within 0.38 eV, but 19 missed by over 1 eV, and the worst by 3.9 eV. Sorted afterwards, those with a face that is said to be made neutral by a partly filled plane, or with a warning of a field, did no better than predicting no change, and those with a gap of over 6 eV were about 1.2 eV off. The work and the dipole are unchecked. About a fifth of the library was added after this comparison: most of its magnets, ordered alloys and semimetals, every crystal of over 24 atoms, and those with Pr, Nd or a noble gas.", "properties": {"valence offset": {"bar": "missed, with a mean error in a change of 0.92 eV, against a bar of 0.35 and 1.76 for predicting no change", "least_change_taken_as_resolved": "0.95 eV"}, "conduction offset": {"bar": "missed, with a mean error in a change of 0.70 eV, against a bar of 0.35 and 1.42 for predicting no change", "least_change_taken_as_resolved": "0.95 eV"}}}, "known_limit": "Our DFT code often warns that a k-mesh, which is shifted off Γ, lacks the crystal's symmetry. For 107 bulk crystals with that warning, the HSE06 gaps were within 0.1 eV of VASP's. Its effect on the slabs is untested.", "warnings": ["Nothing tests how far the two crystals would react in time, or whether this interface could be grown. Other faces, endings or oxygen contents can give very different values."], "caution": "Some of these results are doubtful; see the notes after them.", "substrate": {"formula": "Sb2Te2Se", "space_group": "R-3m", "lattice_lengths_A": [4.199, 4.199, 30.421], "face": "(0001)", "cells_in_the_ending": 1, "outer_planes_before_relaxing": "Te, Sb at 1.7 Å", "on_the_relaxed_bare_face": "each element's outermost atom lies at a depth of 0.0 Å for Te, 1.7 Å for Sb and 3.5 Å for Se", "hse06_gap_eV": null, "r2scan_rvv10_gap_without_spin_orbit_coupling_eV": 0.17, "spin_orbit_coupling_included": true, "bare_ionisation_energy_eV": null, "bare_electron_affinity_eV": null}, "film": {"formula": "SrCuAs", "space_group": "P6_3/mmc", "lattice_lengths_A": [4.242, 4.242, 8.512], "face": "(0001)", "cells_in_the_ending": 2, "outer_planes_before_relaxing": "Sr, Cu₂As₂ at 2.1 Å", "on_the_relaxed_bare_face": "each element's outermost atom lies at a depth of 0.0 Å for Sr, 1.7 Å for As and 1.7 Å for Cu", "note": "The lattice lengths are the unstrained crystal's, and the bare levels the strained film's.", "hse06_gap_eV": 0.5, "r2scan_rvv10_gap_without_spin_orbit_coupling_eV": 0.11, "spin_orbit_coupling_included": true, "bare_ionisation_energy_eV": 2.09, "bare_electron_affinity_eV": 1.59}, "fit": "2 cells of SrCuAs(0001) on 2 of Sb₂Te₂Se(0001), with [2-1-10] along [1-210], in 30.5 Å² and 66 atoms; the film is strained by −1.0% and −1.0% in the plane and +0.9% along its normal", "values": {"valence_offset_eV": null, "conduction_offset_eV": null, "work_of_separation_J_per_m2": 0.85, "shortest_distance_across_A": 3.38, "interface_dipole_eV": -1.85, "alignment": null}, "standard_errors": {"valence_offset_eV": null, "conduction_offset_eV": null, "interface_dipole_eV": 0.2}, "definitions": {"valence_offset_eV": "The film's valence edge less the substrate's.", "conduction_offset_eV": "The film's conduction edge less the substrate's.", "work_of_separation_J_per_m2": "The energy to part the interface into two relaxed slabs, with the film still strained.", "shortest_distance_across_A": "The shortest distance between an atom of the substrate and one of the film.", "interface_dipole_eV": "How far joining raises the film's levels against the substrate's, from where a common vacuum level puts them.", "standard_errors": "Rough allowances for tied endings, a field in a slab, charge in r²SCAN's bands or a semimetal's gap on the k-mesh. They aren't statistical, and leave out the method's own error."}, "search": ["the learned potential PET-MAD, with D3's dispersion, relaxed 32 placings, and has a work of separation of 1.01 J/m² for this one", "Sb₂Te₂Se ends, before relaxing and in one cell of its face, in Te, Sb at 1.7 Å", "SrCuAs(0001) is made neutral by a partly filled outer plane, and ends, before relaxing and in 2 cells of its face, in Sr, Cu₂As₂ at 2.1 Å"], "other_endings": [], "bonding": "shortest distance across 3.38 Å (Sr–Te, the film's atom first); contacts within 1.17 times their covalent radii and 0.7 Å of both atoms' shortest: Sr–Te 9.8 per nm² at 3.38–3.46 Å", "structure": {"cell_A": [[4.199, 0.0, 0.0], [0.0, 7.273, 0.0], [0.0, 0.0, 69.12]], "symbols": "Te Sb Se Sb Te Te Sb Se Sb Te Te Sb Se Sb Te Te Sb Se Sb Te Te Sb Se Sb Te Te Sb Se Sb Te Sr Cu As Cu As Sr Sr Cu As Cu As Sr Sr Cu As Cu As Sr Sr Cu As Cu As Sr Sr Cu As Cu As Sr Sr Cu As Cu As Sr", "substrate_atoms": 30, "positions_from_the_learned_potential_A": [[2.1, 3.64, 7.14], [2.1, 1.21, 8.86], [0.01, 2.43, 10.66], [2.1, 3.64, 12.45], [2.1, 1.21, 14.19], [4.2, 2.42, 17.29], [0.0, 0.0, 19.03], [2.1, 1.21, 20.81], [4.2, 2.42, 22.59], [0.0, 0.0, 24.33], [2.1, 1.21, 27.44], [0.0, 2.42, 29.17], [4.19, 7.26, 31.03], [2.09, 1.14, 32.73], [4.19, 2.46, 34.47], [0.0, 7.27, 7.14], [0.0, 4.85, 8.86], [2.11, 6.06, 10.66], [4.2, 7.27, 12.45], [0.0, 4.85, 14.19], [2.1, 6.06, 17.29], [2.1, 3.64, 19.03], [-0.0, 4.85, 20.81], [2.1, 6.06, 22.59], [2.1, 3.64, 24.33], [4.2, 4.85, 27.44], [2.1, 6.06, 29.17], [2.09, 3.65, 31.01], [4.19, 4.9, 32.72], [2.09, 6.03, 34.54], [4.18, 4.82, 61.98], [4.19, 0.11, 60.27], [2.09, 6.14, 60.28], [2.09, 3.63, 60.13], [4.19, 2.46, 60.13], [4.18, 4.9, 58.04], [2.09, 1.24, 58.07], [2.09, 6.11, 55.93], [4.19, 0.05, 55.93], [4.19, 2.47, 55.93], [2.09, 3.68, 55.93], [4.19, 4.9, 53.78], [2.09, 1.26, 53.78], [4.19, 0.05, 51.64], [2.09, 6.11, 51.64], [2.09, 3.68, 51.64], [4.19, 2.47, 51.64], [4.19, 4.9, 49.49], [2.09, 1.26, 49.49], [2.09, 6.11, 47.34], [4.19, 0.05, 47.34], [4.19, 2.47, 47.34], [2.09, 3.68, 47.34], [4.19, 4.9, 45.2], [2.09, 1.26, 45.2], [4.19, 0.05, 43.05], [2.09, 6.11, 43.05], [2.09, 3.68, 43.05], [4.19, 2.47, 43.05], [4.19, 4.91, 40.86], [2.09, 1.24, 40.88], [2.09, 6.05, 38.69], [4.19, 0.03, 38.74], [4.19, 2.51, 38.83], [2.09, 3.68, 38.83], [2.09, 1.31, 36.81]], "relaxed_positions_A": [[2.1, 3.64, 7.14], [2.1, 1.21, 8.86], [0.01, 2.43, 10.66], [2.1, 3.64, 12.45], [2.1, 1.21, 14.19], [4.2, 2.42, 17.29], [0.0, 0.0, 19.03], [2.1, 1.21, 20.81], [4.2, 2.42, 22.59], [0.0, 0.0, 24.33], [2.1, 1.21, 27.44], [0.0, 2.42, 29.17], [4.2, 7.27, 31.02], [2.1, 1.13, 32.7], [4.19, 2.48, 34.46], [0.0, 7.27, 7.14], [0.0, 4.85, 8.86], [2.11, 6.06, 10.66], [4.2, 7.27, 12.45], [0.0, 4.85, 14.19], [2.1, 6.06, 17.29], [2.1, 3.64, 19.03], [0.0, 4.85, 20.81], [2.1, 6.06, 22.59], [2.1, 3.64, 24.33], [4.2, 4.85, 27.44], [2.1, 6.06, 29.17], [2.1, 3.65, 31.0], [4.2, 4.88, 32.68], [2.1, 6.05, 34.5], [4.18, 4.81, 62.04], [4.19, 0.11, 60.32], [2.09, 6.13, 60.34], [2.09, 3.62, 60.19], [4.19, 2.46, 60.19], [4.19, 4.9, 58.1], [2.09, 1.24, 58.13], [2.09, 6.1, 55.99], [4.19, 0.04, 55.99], [4.19, 2.47, 55.99], [2.09, 3.68, 55.99], [4.19, 4.89, 53.84], [2.09, 1.25, 53.84], [4.19, 0.04, 51.7], [2.09, 6.1, 51.7], [2.09, 3.68, 51.7], [4.19, 2.47, 51.7], [4.19, 4.89, 49.55], [2.09, 1.25, 49.55], [2.09, 6.1, 47.4], [4.19, 0.04, 47.4], [4.19, 2.47, 47.4], [2.09, 3.68, 47.4], [4.19, 4.89, 45.26], [2.09, 1.25, 45.26], [4.19, 0.04, 43.11], [2.09, 6.1, 43.11], [2.09, 3.68, 43.11], [4.19, 2.47, 43.11], [4.19, 4.91, 40.94], [2.09, 1.24, 40.96], [2.09, 6.04, 38.68], [4.19, 0.03, 38.76], [4.19, 2.5, 38.85], [2.09, 3.68, 38.89], [2.09, 1.33, 36.84]], "largest_force_eV_per_A": 0.023}, "notes_on_the_results": {"warnings": ["Over the whole zone, and with spin–orbit coupling, HSE06 leaves Sb₂Te₂Se next to no gap, so it has no band edges to line up.", "Alone, the slab of SrCuAs has states deep in its gap, as a face that isn't fully reconstructed does. Its bare levels, the dipole and the work may therefore be far from a real surface's, and so may the line-up where the crystals hardly bond.", "The comparison with measurements had no search of the whole zone, and took every spin–orbit shift from r²SCAN, so it doesn't test how the edges of SrCuAs are found here."], "why_null": "Values of hse06_gap_eV, bare_ionisation_energy_eV, bare_electron_affinity_eV, valence_offset_eV, conduction_offset_eV and alignment that aren't known to be sound are left out."}, "run_times": ["structure search with the learned potential PET-MAD and D3 (66 atoms): 82 s on 16 vCPUs (AMD EPYC).", "r²SCAN+rVV10 potentials and edges of a bulk crystal in our DFT code, 2 runs (5 to 6 atoms): 8 to 9 s each on 16 vCPUs (AMD EPYC).", "HSE06 band edges of a bulk crystal in our DFT code, 2 runs (5 to 6 atoms): 10 s each on 16 vCPUs (AMD EPYC).", "r²SCAN+rVV10 relaxation of a slab in our DFT code, 2 runs (36 to 66 atoms): 167 to 966 s each on 16 vCPUs (AMD EPYC).", "r²SCAN+rVV10 single point of a slab in our DFT code, 2 runs (36 to 66 atoms): 115 to 1,082 s each on 16 vCPUs (AMD EPYC).", "r²SCAN+rVV10 relaxation of a slab in our DFT code (30 atoms): 16 s on 16 vCPUs (AMD EPYC).", "r²SCAN+rVV10 single point of a slab in our DFT code (30 atoms): 71 s on 16 vCPUs (AMD EPYC).", "HSE06 band edges of Sb₂Te₂Se, at listed points and over the zone, in our DFT code (5 atoms): 17 s on 16 vCPUs (AMD EPYC).", "HSE06 band edges of Sb₂Te₂Se over the zone, without and with spin–orbit coupling, each started from r²SCAN, in our DFT code (5 atoms): 66 s on 16 vCPUs (Intel Xeon).", "HSE06 band edges of SrCuAs, at listed points and over the zone, in our DFT code (6 atoms): 15 s on 16 vCPUs (AMD EPYC).", "HSE06 band edges of SrCuAs over the zone, without and with spin–orbit coupling, each started from r²SCAN, in our DFT code (6 atoms): 135 s on 16 vCPUs (Intel Xeon)."]}